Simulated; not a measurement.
{"material": "Pm-3m LuPd(100) on P4₂/mnm TiO₂(100)", "family": "metals on semiconductors and insulators", "design": {"substrate": "TiO2", "film": "LuPd", "fit": 1}, "method": "One abrupt interface between two stoichiometric slabs in vacuum, at 0 K, with the film strained to the substrate. The bulk runs that line the slabs up are on that build too, but HSE06's edges are from an earlier one, and keep the places that they have there against the middle of r²SCAN+rVV10's gap. Indices are on the axes of each space group's standard setting. Each crystal was relaxed beforehand in r²SCAN+rVV10 in VASP. The learned potential PET-MAD ranked its faces and endings, and with D3 chose the arrangement, and but for magnetic metals and some other magnets set the film's thinning and inner displacements and each slab's far face, which DFT holds as they are. On earlier builds of our DFT code (PAW, 480 eV, dipole correction), r²SCAN+rVV10 first relaxed up to 6 Å on each side of the interface, and the same atoms of each slab alone, for up to three pairs of endings. The values are those of the pair with the highest work of separation less the cost of its two cuts, which is the potential's less what the bare slabs gain in DFT. Band edges are those of the unstrained bulk crystals in HSE06, plus any spin–orbit shift, lined up by the atoms' potentials in each slab's middle, and followed to the interface along any field there.", "check_against_measurements": {"summary": "The barriers were compared with published measurements on 249 pairs, whatever face was measured and with a pair's two barriers related by its measured gap, and were 0.45 eV off for electrons and 0.53 for holes (root mean square), with the largest misses on wide gaps. Their differences between two substrates under one metal beat predicting none, though for electrons only narrowly without the gaps of over 5 eV, but those between two metals on one substrate didn't: they were 0.44 eV off against 0.38, though 70% of those measured at 0.2 eV or more had the right sign. The works were compared with those of 62 pairs, mostly from liquid drops on ceramics or glass and then raised by 28% (the median by which the solid metals' calculated surface energies exceed their liquids' measured surface tensions), and were 0.76 J/m² too high on average, most of all on nitrides, SiC and diamond, and their differences were worse than predicting none (1.04 against 0.54 J/m²). The dipole is unchecked. Where two metals' barriers were calculated to differ by 0.65 eV or more, the measured difference was typically a third of that, so a ranking of metals is the calculation's, and may not hold in real contacts. The 25 electron barriers that were calculated at 0.6 eV or less, with 1.5 eV or more for holes, were 0.5 eV too low on average. About a fifth of the library was added after this comparison: most of its magnets, ordered alloys and semimetals, every crystal of over 24 atoms, and those with Pr, Nd or a noble gas. Eleven electron barriers with those metals, seven of them Cr's, were then 0.77 eV off, or 0.43 without Cr on BN, which was 2.2 eV too low. Three more were stopped unfinished.", "properties": {"electron barrier": {"bar": "missed, with an error in a change of substrate of 0.63 eV, against a bar of 0.40 and 1.31 for predicting no change", "least_change_taken_as_resolved": "0.65 eV"}, "hole barrier": {"bar": "missed, with an error in a change of substrate of 0.80 eV, against a bar of 0.40 and 1.71 for predicting no change", "least_change_taken_as_resolved": "0.8 eV"}}, "failed": {"a barrier's change between two metals on one substrate": "an error of 0.44 eV, against a bar of 0.40 and 0.38 for predicting no change", "work of separation": "an error in a change of 1.04 J/m², against a bar of 0.45 and 0.54 for predicting no change"}}, "known_limit": "Against measurements of liquid metals on crystals with a gap, this method's works of separation did worse than predicting no change. They are those of ideal, clean faces, and can be many times the measured ones, above all on diamond, SiC and nitrides.", "warnings": ["Nothing tests how far the two crystals would react in time, or whether this interface could be grown. Other faces, endings or oxygen contents can give very different values."], "caution": "Some of these results are doubtful; see the notes after them.", "substrate": {"formula": "TiO2", "space_group": "P4_2/mnm", "lattice_lengths_A": [4.587, 4.587, 2.957], "face": "(100)", "cells_in_the_ending": 1, "outer_planes_before_relaxing": "O, Ti at 0.9 Å, O at 1.8 Å, O at 2.3 Å", "on_the_relaxed_bare_face": "each element's outermost atom lies at a depth of 0.0 Å for O and 1.0 Å for Ti", "hse06_gap_eV": 3.37, "r2scan_rvv10_gap_without_spin_orbit_coupling_eV": 2.2, "spin_orbit_coupling_included": false, "bare_ionisation_energy_eV": 8.34, "bare_electron_affinity_eV": 4.97}, "film": {"formula": "LuPd", "space_group": "Pm-3m", "lattice_lengths_A": [3.395, 3.395, 3.395], "face": "(100)", "cells_in_the_ending": 1, "outer_planes_before_relaxing": "Lu, Pd at 1.7 Å", "on_the_relaxed_bare_face": "each element's outermost atom lies at a depth of 0.0 Å for Lu and 1.5 Å for Pd", "note": "The lattice lengths are the unstrained crystal's, and the bare levels the strained film's.", "bare_work_function_eV": 3.73}, "fit": "6 cells of LuPd(100) on 5 of TiO₂(100), with [012] along [012], in 67.8 Å² and 168 atoms; the film is strained by +0.7% and −2.6% in the plane and +1.3% along its normal", "values": {"electron_barrier_eV": 0.48, "hole_barrier_eV": 2.89, "work_of_separation_J_per_m2": 2.54, "shortest_distance_across_A": 2.08, "interface_dipole_eV": -1.72}, "standard_errors": {"electron_barrier_eV": 0.2, "hole_barrier_eV": 0.2, "interface_dipole_eV": 0.2}, "definitions": {"electron_barrier_eV": "The substrate's conduction edge less the Fermi level.", "hole_barrier_eV": "The Fermi level less the substrate's valence edge.", "work_of_separation_J_per_m2": "The energy to part the interface into two relaxed slabs, with the film still strained.", "shortest_distance_across_A": "The shortest distance between an atom of the substrate and one of the film.", "interface_dipole_eV": "How far joining raises the film's levels against the substrate's, from where a common vacuum level puts them.", "standard_errors": "Rough allowances for tied endings, a field in a slab, charge in r²SCAN's bands or a semimetal's gap on the k-mesh. They aren't statistical, and leave out the method's own error."}, "search": ["the learned potential PET-MAD, with D3's dispersion, relaxed 32 placings of 2 pairs of endings, and has a work of separation of 2.86 J/m² for this one", "TiO₂ ends, before relaxing and in one cell of its face, in O, Ti at 0.9 Å, O at 1.8 Å, O at 2.3 Å", "LuPd ends, before relaxing and in one cell of its face, in Lu, Pd at 1.7 Å"], "other_endings": [], "bonding": "shortest distance across 2.08 Å (Lu–O, the film's atom first); contacts within 1.17 times their covalent radii and 0.7 Å of both atoms' shortest: Lu–O 19.2 per nm² at 2.08–2.69 Å", "structure": {"cell_A": [[-5.915, 4.587, 0.0], [-2.957, -9.175, 0.0], [0.0, 0.0, 44.8]], "symbols": "O Ti O O Ti O O Ti O O Ti O O Ti O O Ti O O Ti O O Ti O O Ti O O Ti O O Ti O O Ti O O Ti O O Ti O O Ti O O Ti O O Ti O O Ti O O Ti O O Ti O O Ti O O Ti O O Ti O O Ti O O Ti O O Ti O O Ti O O Ti O O Ti O O Ti O O Ti O O Ti O O Ti O O Ti O O Ti O O Ti O O Ti O O Ti O O Ti O O Ti O Pd Lu Pd Lu Pd Lu Pd Lu Pd Lu Pd Lu Pd Lu Pd Lu Pd Lu Pd Lu Pd Lu Pd Lu Pd Lu Pd Lu Pd Lu Pd Lu Pd Lu Pd Lu Pd Lu Pd Lu Pd Lu Pd Lu Pd Lu Pd Lu", "substrate_atoms": 120, "positions_from_the_learned_potential_A": [[-5.92, -2.87, 6.6], [-4.44, -2.38, 7.58], [-5.91, -1.17, 8.36], [-4.44, -3.58, 8.95], [-5.92, -4.62, 9.82], [-4.44, -0.85, 10.71], [-5.91, -3.14, 11.23], [-4.44, -2.29, 12.13], [-5.91, -1.4, 13.03], [-4.44, -3.69, 13.53], [-5.91, -4.59, 14.43], [-4.44, -0.9, 15.32], [-5.91, -3.19, 15.82], [-4.44, -2.29, 16.72], [-5.91, -1.4, 17.62], [-4.44, -3.69, 18.12], [-5.91, -4.59, 19.01], [-4.4, -0.92, 20.0], [-5.89, -3.24, 20.51], [-4.43, -2.31, 21.31], [-5.95, -1.35, 22.21], [-4.54, -3.51, 23.03], [-6.03, -4.65, 23.42], [-3.66, 0.58, 25.09], [-5.92, 1.71, 6.6], [-4.44, 2.21, 7.58], [-5.91, 3.41, 8.36], [-4.44, 1.0, 8.95], [-5.92, -0.03, 9.82], [-7.39, -5.44, 10.71], [-5.91, 1.45, 11.23], [-4.44, 2.29, 12.13], [-5.91, 3.19, 13.03], [-4.44, 0.9, 13.53], [-5.91, 0.0, 14.43], [-7.39, -5.49, 15.32], [-5.91, 1.4, 15.82], [-4.44, 2.29, 16.72], [-5.91, 3.19, 17.62], [-4.44, 0.9, 18.12], [-5.91, 0.0, 19.01], [-7.43, -5.52, 19.96], [-5.99, 1.3, 20.53], [-4.43, 2.18, 21.2], [-5.94, 3.0, 22.35], [-4.34, 0.83, 22.69], [-5.73, -0.11, 23.46], [-7.45, -5.09, 24.8], [-2.96, -2.87, 6.6], [-1.48, -2.38, 7.58], [-2.95, -1.17, 8.36], [-1.48, -3.58, 8.95], [-2.97, -4.62, 9.82], [-1.48, -0.85, 10.71], [-2.96, -3.14, 11.23], [-1.48, -2.29, 12.13], [-2.96, -1.4, 13.03], [-1.48, -3.69, 13.53], [-2.96, -4.59, 14.43], [-1.48, -0.9, 15.32], [-2.96, -3.19, 15.82], [-1.48, -2.29, 16.72], [-2.96, -1.4, 17.62], [-1.48, -3.69, 18.12], [-2.96, -4.59, 19.01], [-1.48, -0.91, 19.96], [-2.94, -3.28, 20.59], [-1.51, -2.19, 21.21], [-2.88, -1.5, 22.43], [-1.4, -3.85, 23.97], [-3.16, -4.64, 23.7], [-1.28, -0.48, 24.88], [-2.96, 1.71, 6.6], [-4.44, -6.96, 7.58], [-5.91, -5.76, 8.36], [-1.48, 1.0, 8.95], [-2.97, -0.03, 9.82], [-4.44, -5.44, 10.71], [-2.96, 1.45, 11.23], [-4.44, -6.88, 12.13], [-5.91, -5.98, 13.03], [-1.48, 0.9, 13.53], [-2.96, 0.0, 14.43], [-4.44, -5.49, 15.32], [-2.96, 1.4, 15.82], [-4.44, -6.88, 16.72], [-5.91, -5.98, 17.62], [-1.48, 0.9, 18.12], [-2.96, 0.0, 19.01], [-4.44, -5.46, 19.96], [-2.9, 1.38, 20.44], [-4.39, -6.81, 21.28], [-5.99, -6.02, 22.26], [-4.33, -8.06, 22.79], [-2.68, 0.04, 23.49], [-4.82, -5.32, 24.84], [-2.96, -7.46, 6.6], [-7.4, -2.38, 7.58], [-2.95, -5.76, 8.36], [-7.39, -3.58, 8.95], [-5.92, 4.55, 9.82], [-7.39, -0.85, 10.71], [-2.96, -7.72, 11.23], [-7.39, -2.29, 12.13], [-2.96, -5.98, 13.03], [-7.39, -3.69, 13.53], [0.0, 0.0, 14.43], [-7.39, -0.9, 15.32], [-2.96, -7.78, 15.82], [-7.39, -2.29, 16.72], [-2.96, -5.98, 17.62], [-7.39, -3.69, 18.12], [0.0, 0.0, 19.01], [-7.4, -0.92, 19.92], [-2.98, -7.79, 20.45], [-7.42, -2.29, 21.27], [-2.93, -5.86, 22.35], [-7.44, -3.53, 22.81], [-5.92, 4.46, 23.42], [-5.69, -1.11, 25.03], [-7.71, -1.97, 38.2], [-5.49, -2.74, 36.73], [-7.71, -1.97, 34.93], [-5.49, -2.73, 33.24], [-7.71, -1.97, 31.52], [-5.45, -2.77, 29.86], [-7.6, -2.13, 28.18], [-5.58, -2.73, 26.35], [-6.23, 2.62, 38.2], [-4.01, 1.85, 36.73], [-6.23, 2.62, 34.93], [-4.01, 1.86, 33.24], [-6.23, 2.62, 31.52], [-4.04, 1.84, 29.71], [-6.16, 2.54, 27.99], [-3.61, 2.46, 25.96], [-1.79, 1.09, 38.2], [-8.45, -4.27, 36.73], [-1.79, 1.09, 34.93], [-8.45, -4.26, 33.24], [-1.79, 1.09, 31.52], [-8.46, -4.29, 29.86], [-1.79, 1.34, 28.12], [-8.67, -4.36, 26.49], [-6.23, -5.03, 38.2], [-4.01, -5.8, 36.73], [-6.23, -5.03, 34.93], [-4.01, -5.79, 33.24], [-6.23, -5.03, 31.52], [-4.0, -5.78, 29.92], [-6.22, -4.99, 28.22], [-3.68, -5.59, 26.67], [-3.27, -3.5, 38.2], [-6.97, 0.32, 36.73], [-3.27, -3.5, 34.93], [-6.97, 0.33, 33.24], [-3.27, -3.5, 31.52], [-7.05, 0.35, 29.74], [-3.23, -3.2, 27.92], [-6.85, 0.42, 26.2], [-4.75, -0.44, 38.2], [-2.53, -1.21, 36.73], [-4.75, -0.44, 34.93], [-2.53, -1.2, 33.24], [-4.75, -0.44, 31.52], [-2.5, -1.16, 29.82], [-4.89, -0.55, 28.3], [-2.76, -0.8, 26.47]], "relaxed_positions_A": [[-5.92, -2.87, 6.6], [-4.44, -2.38, 7.58], [-5.91, -1.17, 8.36], [-4.44, -3.58, 8.95], [-5.92, -4.62, 9.82], [-4.44, -0.85, 10.71], [-5.91, -3.14, 11.23], [-4.44, -2.29, 12.13], [-5.91, -1.4, 13.03], [-4.44, -3.69, 13.53], [-5.91, -4.59, 14.43], [-4.44, -0.9, 15.32], [-5.91, -3.19, 15.82], [-4.44, -2.29, 16.72], [-5.91, -1.4, 17.62], [-4.44, -3.69, 18.12], [-5.91, -4.59, 19.01], [-4.41, -0.9, 20.01], [-5.89, -3.24, 20.46], [-4.49, -2.29, 21.35], [-5.97, -1.35, 22.32], [-4.57, -3.56, 22.93], [-6.04, -4.68, 23.4], [-3.9, 0.59, 24.9], [-5.92, 1.71, 6.6], [-4.44, 2.21, 7.58], [-5.91, 3.41, 8.36], [-4.44, 1.0, 8.95], [-5.92, -0.03, 9.82], [-7.39, -5.44, 10.71], [-5.91, 1.45, 11.23], [-4.44, 2.29, 12.13], [-5.91, 3.19, 13.03], [-4.44, 0.9, 13.53], [-5.91, 0.0, 14.43], [-7.39, -5.49, 15.32], [-5.91, 1.4, 15.82], [-4.44, 2.29, 16.72], [-5.91, 3.19, 17.62], [-4.44, 0.9, 18.12], [-5.91, 0.0, 19.01], [-7.41, -5.54, 19.95], [-5.99, 1.33, 20.47], [-4.38, 2.15, 21.18], [-5.93, 2.94, 22.39], [-4.34, 0.72, 22.52], [-5.54, -0.19, 23.64], [-7.46, -5.02, 24.95], [-2.96, -2.87, 6.6], [-1.48, -2.38, 7.58], [-2.95, -1.17, 8.36], [-1.48, -3.58, 8.95], [-2.97, -4.62, 9.82], [-1.48, -0.85, 10.71], [-2.96, -3.14, 11.23], [-1.48, -2.29, 12.13], [-2.96, -1.4, 13.03], [-1.48, -3.69, 13.53], [-2.96, -4.59, 14.43], [-1.48, -0.9, 15.32], [-2.96, -3.19, 15.82], [-1.48, -2.29, 16.72], [-2.96, -1.4, 17.62], [-1.48, -3.69, 18.12], [-2.96, -4.59, 19.01], [-1.48, -0.91, 19.97], [-2.94, -3.27, 20.56], [-1.52, -2.23, 21.19], [-2.84, -1.55, 22.47], [-1.3, -4.08, 24.13], [-3.13, -4.63, 23.74], [-1.45, -0.53, 24.9], [-2.96, 1.71, 6.6], [-4.44, -6.96, 7.58], [-5.91, -5.76, 8.36], [-1.48, 1.0, 8.95], [-2.97, -0.03, 9.82], [-4.44, -5.44, 10.71], [-2.96, 1.45, 11.23], [-4.44, -6.88, 12.13], [-5.91, -5.98, 13.03], [-1.48, 0.9, 13.53], [-2.96, 0.0, 14.43], [-4.44, -5.49, 15.32], [-2.96, 1.4, 15.82], [-4.44, -6.88, 16.72], [-5.91, -5.98, 17.62], [-1.48, 0.9, 18.12], [-2.96, 0.0, 19.01], [-4.43, -5.45, 19.97], [-2.85, 1.37, 20.41], [-4.33, -6.79, 21.3], [-6.0, -6.1, 22.31], [-4.22, -8.04, 22.81], [-2.67, 0.07, 23.4], [-4.88, -5.06, 24.92], [-2.96, -7.46, 6.6], [-7.4, -2.38, 7.58], [-2.95, -5.76, 8.36], [-7.39, -3.58, 8.95], [-5.92, 4.55, 9.82], [-7.39, -0.85, 10.71], [-2.96, -7.72, 11.23], [-7.39, -2.29, 12.13], [-2.96, -5.98, 13.03], [-7.39, -3.69, 13.53], [0.0, 0.0, 14.43], [-7.39, -0.9, 15.32], [-2.96, -7.78, 15.82], [-7.39, -2.29, 16.72], [-2.96, -5.98, 17.62], [-7.39, -3.69, 18.12], [0.0, 0.0, 19.01], [-7.39, -0.92, 19.92], [-2.98, -7.81, 20.43], [-7.4, -2.27, 21.31], [-2.88, -5.82, 22.38], [-7.45, -3.62, 22.77], [-5.95, 4.39, 23.48], [-5.43, -1.38, 25.2], [-7.8, -2.04, 38.07], [-5.58, -2.81, 36.6], [-7.8, -2.04, 34.81], [-5.58, -2.8, 33.12], [-7.8, -2.04, 31.4], [-5.51, -2.79, 29.68], [-7.67, -2.25, 28.04], [-5.82, -3.24, 26.13], [-6.32, 2.55, 38.07], [-4.1, 1.78, 36.6], [-6.32, 2.55, 34.81], [-4.1, 1.78, 33.12], [-6.32, 2.55, 31.4], [-4.15, 1.81, 29.76], [-6.23, 2.32, 27.96], [-3.98, 2.26, 26.15], [-1.88, 1.02, 38.07], [-8.54, -4.34, 36.6], [-1.88, 1.02, 34.81], [-8.54, -4.33, 33.12], [-1.88, 1.02, 31.4], [-8.55, -4.31, 29.77], [-2.09, 1.2, 28.06], [-9.01, -4.54, 26.51], [-6.32, -5.1, 38.07], [-4.1, -5.87, 36.6], [-6.32, -5.1, 34.81], [-4.1, -5.86, 33.12], [-6.32, -5.1, 31.4], [-4.08, -5.86, 29.81], [-6.31, -5.1, 28.24], [-3.85, -5.82, 26.59], [-3.36, -3.57, 38.07], [-7.06, 0.25, 36.6], [-3.36, -3.57, 34.81], [-7.06, 0.26, 33.12], [-3.36, -3.57, 31.4], [-7.13, 0.22, 29.71], [-3.36, -3.39, 27.81], [-6.92, 0.08, 26.3], [-4.84, -0.51, 38.07], [-2.62, -1.28, 36.6], [-4.84, -0.51, 34.81], [-2.62, -1.27, 33.12], [-4.84, -0.51, 31.4], [-2.55, -1.26, 29.61], [-4.85, -0.4, 28.26], [-3.25, -1.08, 26.13]], "largest_force_eV_per_A": 0.083}, "notes_on_the_results": {"warnings": ["The Fermi level has reached r²SCAN's own conduction band, whose carriers hold it back, so the barriers are less sure. The edges are read just behind the relaxed atoms.", "The joined cell has rearranged, moving an atom of O in TiO₂ by 2.1 Å, and another search could end elsewhere.", "The crystals have begun to react or mix, and the values include that. These atoms have lost at least half of their shortest bonds to their own crystal, and are bonded to the other: 1 O of TiO₂ (from Ti to Lu).", "Relaxation hadn't settled in the joined cell (0.08 eV/Å).", "The 4f electrons of Lu are held in the core, as for a trivalent atom. The earlier builds, which ran the first relaxations and any first HSE06 run, had pslibrary's PAW files with an added f projector that was set by agreement with VASP."]}, "run_times": ["structure search with the learned potential PET-MAD and D3 (168 atoms): 304 s on 16 vCPUs (Intel Xeon).", "r²SCAN+rVV10 potentials and edges of a bulk crystal in our DFT code (6 atoms): 4 s on 16 vCPUs (AMD EPYC).", "HSE06 band edges of a bulk crystal in our DFT code (6 atoms): 6 s on 16 vCPUs (AMD EPYC).", "r²SCAN+rVV10 relaxation of a slab in our DFT code, 4 runs (48 to 168 atoms): 235 to 4,695 s each on 16 vCPUs (AMD EPYC).", "r²SCAN+rVV10 single point of a slab in our DFT code (168 atoms): 3,197 s on 60 vCPUs (Intel Xeon).", "r²SCAN+rVV10 relaxation of a slab in our DFT code (120 atoms): 83 s on 16 vCPUs (AMD EPYC).", "r²SCAN+rVV10 single point of a slab in our DFT code (120 atoms): 249 s on 16 vCPUs (Intel Xeon).", "r²SCAN+rVV10 single point of a slab in our DFT code (48 atoms): 179 s on 16 vCPUs (AMD EPYC).", "r²SCAN+rVV10 single point of a slab in our DFT code (168 atoms): 423 s on 32 vCPUs (Intel Xeon).", "r²SCAN+rVV10 single point of a slab in our DFT code, 2 runs (48 to 120 atoms): 130 to 133 s each on 16 vCPUs (AMD EPYC).", "potentials and band edges of a bulk crystal in our DFT code, in r²SCAN+rVV10 (6 atoms): 4 s on 16 vCPUs (AMD EPYC).", "HSE06 band edges of TiO₂, at listed points and over the zone, in our DFT code (6 atoms): 10 s on 16 vCPUs (AMD EPYC)."]}